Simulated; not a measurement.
{"formula": "Y4Ni3Sn", "space_group": "Pmm2", "property": "plasma frequency and Fermi velocity", "method": {"name": "r²SCAN", "program": "The DFT code and BoltzTraP2 26.3.1", "known_error": "In our tests on 28 metals, its plasma frequencies missed the measured ones by 13% in the median and were mostly too high, most of all in the magnets Fe and FeSn, at 1.7 and 2.6 times the measured."}, "notes": ["BoltzTraP2 interpolated the bands from 210 irreducible k-points. The sums over the Fermi surface are at 300 K, without spin–orbit coupling. The plasma frequency is Drude's, unscreened. All electrons are taken to have one mean free path λ, which isn't calculated. Correlations that make electrons heavier are left out."], "values": {"plasma_frequency_eV": 2.88, "rms_fermi_velocity_1e5_m_per_s": 2.94, "resistivity_times_mean_free_path_1e-16_ohm_m2": 19.9, "lowest_plasma_frequency_eV": 1.63, "highest_plasma_frequency_eV": 3.4, "resistivity_times_mean_free_path_along_best_axis_1e-16_ohm_m2": 14.8, "resistivity_times_mean_free_path_along_worst_axis_1e-16_ohm_m2": 56.7}, "structure": {"cell": {"a": 4.014, "b": 4.243, "c": 10.372}, "sites": [["Y", "1a", 0, 0, 0], ["Y", "1b", 0, 0.5, 0.311], ["Y", "1c", 0.5, 0, 0.5136], ["Y", "1d", 0.5, 0.5, 0.7766], ["Ni", "1a", 0, 0, 0.711], ["Ni", "1b", 0, 0.5, 0.5891], ["Ni", "1c", 0.5, 0, 0.2392], ["Sn", "1d", 0.5, 0.5, 0.0826]], "relaxed_in": "r²SCAN", "starting_structure": "a guess, made by putting other elements into a known structure and scaling its cell"}, "ground_state": {"method": "r²SCAN", "program": "dft", "energy_above_hull_meV_per_atom": 96, "magnetic_order": "none"}, "notes_on_the_results": {"notes": ["The plasma frequency is 3.40 eV along a, 3.28 along b and 1.63 along c, with a root mean square of 2.88. On their own k-mesh, these sums have 0.81 states per eV and atom at the Fermi level.", "The resistivity times λ is 14.8 × 10⁻¹⁶ Ω m² along b, 15.1 along a and 56.7 along c, with a harmonic mean of 19.9."]}, "run_times": {"this_property": ["r²SCAN single point with band energies (8 atoms, 252 k-points, bands at 90 k-points): 28 s on 4 vCPUs (AMD EPYC).", "r²SCAN single point with band energies, 2 runs (8 atoms, 252 k-points): 13 s (bands at 210 k-points) and 17 s (bands at 320 k-points) on 16 vCPUs (AMD EPYC).", "BoltzTraP2, band interpolation and Boltzmann transport, 2 runs (8 atoms): 2 s (6 bands, 90 irreducible k-points) and 3 s (7 bands, 210 irreducible k-points) on 4 vCPUs (Intel Xeon).", "Together these used 10 vCPU-minutes."]}}